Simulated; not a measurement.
{"material": "I4/mmm WSi₂(001) on Pmn2₁ Cu₂HgSiS₄(110)", "family": "metals on semiconductors and insulators", "design": {"substrate": "Cu2HgSiS4", "film": "WSi2", "fit": 1}, "method": "One abrupt interface between two stoichiometric slabs in vacuum, at 0 K, with the film strained to the substrate. Indices are on the axes of each space group's standard setting. Each crystal was relaxed beforehand in r²SCAN+rVV10 in VASP. The learned potential PET-MAD ranked its faces and endings, and with D3 chose the arrangement, and but for magnetic metals and some other magnets set the film's thinning and inner displacements and each slab's far face, which DFT holds as they are. r²SCAN+rVV10 in our DFT code (PAW, 480 eV, dipole correction) relaxed up to 6 Å on each side of the interface, and the same atoms of each slab alone, for up to three pairs of endings. The values are those of the pair with the highest work of separation less the cost of its two cuts, which is the potential's less what the bare slabs gain in DFT. Band edges are those of the unstrained bulk crystals in HSE06, plus any spin–orbit shift from r²SCAN in VASP, lined up by the atoms' potentials in each slab's middle, and followed to the interface along any field there.", "check_against_measurements": {"summary": "The barriers were compared with published measurements on 249 pairs, whatever face was measured and with a pair's two barriers related by its measured gap, and were 0.45 eV off for electrons and 0.53 for holes (root mean square), with the largest misses on wide gaps. Their differences between two substrates under one metal beat predicting none, though for electrons only narrowly without the gaps of over 5 eV, but those between two metals on one substrate didn't: they were 0.44 eV off against 0.38, though 70% of those measured at 0.2 eV or more had the right sign. The works were compared with those of 62 pairs, mostly from liquid drops on ceramics or glass and then raised by 28% (the median by which the solid metals' calculated surface energies exceed their liquids' measured surface tensions), and were 0.76 J/m² too high on average, most of all on nitrides, SiC and diamond, and their differences were worse than predicting none (1.04 against 0.54 J/m²). The dipole is unchecked. Where two metals' barriers were calculated to differ by 0.65 eV or more, the measured difference was typically a third of that, so a ranking of metals is the calculation's, and may not hold in real contacts. The 25 electron barriers that were calculated at 0.6 eV or less, with 1.5 eV or more for holes, were 0.5 eV too low on average. About a fifth of the library was added after this comparison: most of its magnets, ordered alloys and semimetals, every crystal of over 24 atoms, and those with Pr, Nd or a noble gas. Eleven electron barriers with those metals, seven of them Cr's, were then 0.77 eV off, or 0.43 without Cr on BN, which was 2.2 eV too low. Three more were stopped unfinished.", "properties": {"electron barrier": {"bar": "missed, with an error in a change of substrate of 0.63 eV, against a bar of 0.40 and 1.31 for predicting no change", "least_change_taken_as_resolved": "0.65 eV"}, "hole barrier": {"bar": "missed, with an error in a change of substrate of 0.80 eV, against a bar of 0.40 and 1.71 for predicting no change", "least_change_taken_as_resolved": "0.8 eV"}}, "failed": {"a barrier's change between two metals on one substrate": "an error of 0.44 eV, against a bar of 0.40 and 0.38 for predicting no change", "work of separation": "an error in a change of 1.04 J/m², against a bar of 0.45 and 0.54 for predicting no change"}}, "known_limit": "Against measurements of liquid metals on crystals with a gap, this method's works of separation did worse than predicting no change. They are those of ideal, clean faces, and can be many times the measured ones, above all on diamond, SiC and nitrides.", "warnings": ["Nothing tests how far the two crystals would react in time, or whether this interface could be grown. Other faces, endings or oxygen contents can give very different values."], "substrate": {"formula": "Cu2HgSiS4", "space_group": "Pmn2_1", "lattice_lengths_A": [7.58, 6.42, 6.249], "face": "(110)", "cells_in_the_ending": 1, "outer_planes_before_relaxing": "HgS, CuS at 0.4 Å, CuS at 1.2 Å, SiS at 1.7 Å", "on_the_relaxed_bare_face": "each element's outermost atom lies at a depth of 0.0 Å for S, 0.5 Å for Hg, 1.0 Å for Cu and 1.6 Å for Si", "hse06_gap_eV": 1.64, "r2scan_rvv10_gap_without_spin_orbit_coupling_eV": 0.74, "spin_orbit_coupling_included": true, "bare_ionisation_energy_eV": 5.7, "bare_electron_affinity_eV": 4.06}, "film": {"formula": "WSi2", "space_group": "I4/mmm", "lattice_lengths_A": [3.204, 3.204, 7.795], "face": "(001)", "cells_in_the_ending": 1, "outer_planes_before_relaxing": "Si, W at 1.3 Å, Si at 2.6 Å", "on_the_relaxed_bare_face": "each element's outermost atom lies at a depth of 0.0 Å for Si and 1.3 Å for W", "note": "The lattice lengths are the unstrained crystal's, and the bare levels the strained film's.", "bare_work_function_eV": 4.62}, "fit": "6 cells of WSi₂(001) on 1 of Cu₂HgSiS₄(110), with [100] along [001], in 62.1 Å² and 134 atoms; the film is strained by +3.4% and −2.5% in the plane and −0.1% along its normal", "values": {"electron_barrier_eV": 0.33, "hole_barrier_eV": 1.31, "work_of_separation_J_per_m2": 1.22, "shortest_distance_across_A": 2.21, "interface_dipole_eV": 0.22}, "standard_errors": {}, "definitions": {"electron_barrier_eV": "The substrate's conduction edge less the Fermi level.", "hole_barrier_eV": "The Fermi level less the substrate's valence edge.", "work_of_separation_J_per_m2": "The energy to part the interface into two relaxed slabs, with the film still strained.", "shortest_distance_across_A": "The shortest distance between an atom of the substrate and one of the film.", "interface_dipole_eV": "How far joining raises the film's levels against the substrate's, from where a common vacuum level puts them."}, "search": ["the learned potential PET-MAD, with D3's dispersion, relaxed 32 placings, and has a work of separation of 1.22 J/m² for this one", "Cu₂HgSiS₄ ends, before relaxing and in one cell of its face, in HgS, CuS at 0.4 Å, CuS at 1.2 Å, SiS at 1.7 Å", "WSi₂ ends, before relaxing and in one cell of its face, in Si, W at 1.3 Å, Si at 2.6 Å"], "other_endings": [], "bonding": "shortest distance across 2.21 Å (Si–S, the film's atom first); contacts within 1.17 times their covalent radii and 0.7 Å of both atoms' shortest: Si–S 3.2 per nm² at 2.21–2.32 Å, Si–Cu 3.2 per nm² at 2.25–2.31 Å, Si–Hg 1.6 per nm² at 2.42 Å", "structure": {"cell_A": [[6.249, 0.0, 0.0], [0.0, 9.933, 0.0], [0.0, 0.0, 50.4]], "symbols": "Hg S Cu S Cu S Si S S Si S Cu S Cu S Hg Hg S Cu S Cu S Si S S Si S Cu S Cu S Hg Hg S Cu S Cu S Si S S Si S Cu S Cu S Hg Hg S Cu S Cu S Si S S Si S Cu S Cu S Hg Hg S Cu S Cu S Si S S Si S Cu S Cu S Hg Si W Si Si W Si Si W Si Si W Si Si W Si Si W Si Si W Si Si W Si Si W Si Si W Si Si W Si Si W Si Si W Si Si W Si Si W Si Si W Si Si W Si Si W Si", "substrate_atoms": 80, "positions_from_the_learned_potential_A": [[0.29, 6.78, 7.98], [2.65, 6.35, 7.47], [3.24, 8.27, 8.46], [5.32, 8.93, 7.96], [0.27, 3.07, 9.26], [2.36, 3.08, 8.58], [3.09, 4.98, 9.06], [5.25, 4.91, 9.16], [2.05, 9.69, 9.67], [6.17, 9.51, 9.83], [5.31, 1.48, 10.21], [3.02, 1.75, 10.28], [2.29, 5.67, 10.96], [0.01, 5.9, 10.98], [5.7, 8.1, 11.4], [3.15, 8.06, 11.41], [0.06, 2.35, 12.43], [2.58, 2.3, 12.44], [3.13, 4.49, 12.73], [5.4, 4.72, 12.8], [0.01, 8.82, 13.48], [2.28, 8.92, 13.7], [3.1, 0.94, 14.01], [5.23, 0.81, 14.16], [2.11, 5.47, 14.52], [6.22, 5.34, 14.67], [5.4, 7.29, 14.98], [3.13, 7.4, 15.2], [2.28, 1.57, 15.88], [0.01, 1.8, 15.95], [5.7, 4.0, 16.26], [3.17, 3.95, 16.31], [0.04, 8.12, 17.26], [2.58, 8.07, 17.32], [3.13, 0.34, 17.63], [5.4, 0.57, 17.7], [0.01, 4.67, 18.38], [2.28, 4.77, 18.6], [3.1, 6.73, 18.9], [5.23, 6.6, 19.05], [2.11, 1.32, 19.42], [6.22, 1.19, 19.57], [5.4, 3.14, 19.88], [3.13, 3.25, 20.1], [2.28, 7.35, 20.78], [0.01, 7.58, 20.85], [5.7, 9.78, 21.16], [3.17, 9.74, 21.21], [0.04, 3.97, 22.16], [2.58, 3.92, 22.21], [3.13, 6.12, 22.53], [5.4, 6.35, 22.6], [0.01, 0.52, 23.28], [2.28, 0.63, 23.49], [3.1, 2.58, 23.8], [5.23, 2.45, 23.95], [2.11, 7.11, 24.32], [6.22, 6.98, 24.47], [5.4, 8.93, 24.78], [3.13, 9.03, 25.0], [2.28, 3.2, 25.68], [0.01, 3.43, 25.75], [5.74, 5.65, 26.12], [3.22, 5.55, 26.03], [6.24, 9.93, 27.01], [2.55, 9.71, 27.14], [3.04, 1.94, 27.56], [5.28, 2.37, 27.5], [0.03, 6.19, 28.4], [2.33, 6.36, 28.35], [3.14, 8.28, 28.64], [5.26, 8.2, 28.69], [1.95, 3.42, 28.88], [6.18, 3.07, 29.32], [5.39, 4.88, 30.15], [3.04, 5.05, 30.18], [2.28, 8.86, 30.5], [0.02, 9.06, 30.49], [5.75, 1.38, 30.57], [2.95, 1.62, 30.39], [2.67, 1.76, 42.93], [1.11, 3.41, 41.66], [2.67, 1.76, 40.41], [1.1, 3.41, 39.11], [2.66, 1.76, 37.82], [1.11, 3.43, 36.53], [2.66, 1.76, 35.26], [1.1, 3.42, 33.98], [2.67, 1.77, 32.77], [2.67, 8.38, 42.93], [1.11, 0.1, 41.66], [2.67, 8.38, 40.41], [1.1, 0.1, 39.11], [2.66, 8.38, 37.82], [1.1, 0.1, 36.53], [2.67, 8.36, 35.24], [1.11, 0.1, 34.01], [2.7, 8.37, 32.72], [2.67, 5.07, 42.93], [1.11, 6.72, 41.66], [2.67, 5.07, 40.41], [1.1, 6.73, 39.11], [2.66, 5.07, 37.82], [1.1, 6.72, 36.52], [2.66, 5.08, 35.17], [1.1, 6.72, 33.95], [2.67, 5.07, 32.48], [5.8, 1.76, 42.93], [4.23, 3.41, 41.66], [5.79, 1.76, 40.41], [4.23, 3.41, 39.11], [5.79, 1.76, 37.82], [4.22, 3.43, 36.53], [5.79, 1.77, 35.26], [4.23, 3.42, 33.99], [5.8, 1.77, 32.76], [5.8, 8.38, 42.93], [4.23, 0.1, 41.66], [5.79, 8.38, 40.41], [4.23, 0.1, 39.11], [5.79, 8.38, 37.82], [4.23, 0.1, 36.54], [5.79, 8.36, 35.2], [4.23, 0.11, 34.02], [5.75, 8.4, 32.63], [5.8, 5.07, 42.93], [4.23, 6.72, 41.66], [5.79, 5.07, 40.41], [4.23, 6.73, 39.11], [5.79, 5.07, 37.82], [4.23, 6.72, 36.52], [5.79, 5.07, 35.22], [4.23, 6.72, 33.94], [5.79, 5.02, 32.66]], "relaxed_positions_A": [[0.29, 6.78, 7.98], [2.65, 6.35, 7.47], [3.24, 8.27, 8.46], [5.32, 8.93, 7.96], [0.27, 3.07, 9.26], [2.36, 3.08, 8.58], [3.09, 4.98, 9.06], [5.25, 4.91, 9.16], [2.05, 9.69, 9.67], [6.17, 9.51, 9.83], [5.31, 1.48, 10.21], [3.02, 1.75, 10.28], [2.29, 5.67, 10.96], [0.01, 5.9, 10.98], [5.7, 8.1, 11.4], [3.15, 8.06, 11.41], [0.06, 2.35, 12.43], [2.58, 2.3, 12.44], [3.13, 4.49, 12.73], [5.4, 4.72, 12.8], [0.01, 8.82, 13.48], [2.28, 8.92, 13.7], [3.1, 0.94, 14.01], [5.23, 0.81, 14.16], [2.11, 5.47, 14.52], [6.22, 5.34, 14.67], [5.4, 7.29, 14.98], [3.13, 7.4, 15.2], [2.28, 1.57, 15.88], [0.01, 1.8, 15.95], [5.7, 4.0, 16.26], [3.17, 3.95, 16.31], [0.04, 8.12, 17.26], [2.58, 8.07, 17.32], [3.13, 0.34, 17.63], [5.4, 0.57, 17.7], [0.01, 4.67, 18.38], [2.28, 4.77, 18.6], [3.1, 6.73, 18.9], [5.23, 6.6, 19.05], [2.11, 1.32, 19.42], [6.22, 1.19, 19.57], [5.4, 3.14, 19.88], [3.13, 3.25, 20.1], [2.28, 7.35, 20.78], [0.01, 7.58, 20.85], [5.7, 9.78, 21.16], [3.17, 9.74, 21.21], [0.04, 3.97, 22.16], [2.58, 3.92, 22.21], [3.13, 6.12, 22.53], [5.4, 6.35, 22.6], [0.01, 0.52, 23.28], [2.28, 0.63, 23.49], [3.1, 2.58, 23.8], [5.23, 2.45, 23.95], [2.11, 7.11, 24.32], [6.22, 6.98, 24.47], [5.4, 8.93, 24.78], [3.13, 9.03, 25.0], [2.28, 3.2, 25.68], [0.01, 3.43, 25.75], [5.72, 5.64, 26.1], [3.19, 5.57, 26.1], [6.24, 9.95, 27.02], [2.54, 9.71, 27.12], [3.06, 1.94, 27.56], [5.3, 2.37, 27.52], [0.01, 6.21, 28.35], [2.32, 6.36, 28.37], [3.12, 8.29, 28.65], [5.25, 8.22, 28.67], [1.96, 3.42, 28.87], [6.19, 3.06, 29.35], [5.39, 4.9, 30.11], [3.06, 4.97, 30.22], [2.24, 8.82, 30.52], [-0.02, 8.98, 30.51], [5.81, 1.37, 30.61], [2.97, 1.58, 30.39], [2.68, 1.77, 42.98], [1.11, 3.43, 41.7], [2.68, 1.77, 40.46], [1.11, 3.43, 39.15], [2.67, 1.78, 37.87], [1.11, 3.44, 36.57], [2.67, 1.78, 35.28], [1.11, 3.43, 33.99], [2.68, 1.83, 32.78], [2.68, 8.39, 42.98], [1.11, 0.12, 41.7], [2.68, 8.4, 40.46], [1.11, 0.12, 39.15], [2.67, 8.4, 37.87], [1.11, 0.12, 36.57], [2.67, 8.37, 35.27], [1.12, 0.12, 34.03], [2.7, 8.35, 32.74], [2.68, 5.08, 42.98], [1.11, 6.74, 41.7], [2.68, 5.08, 40.46], [1.11, 6.74, 39.15], [2.67, 5.09, 37.87], [1.11, 6.74, 36.56], [2.67, 5.1, 35.2], [1.1, 6.74, 33.97], [2.63, 5.08, 32.49], [5.8, 1.77, 42.98], [4.24, 3.43, 41.7], [5.8, 1.77, 40.46], [4.23, 3.43, 39.15], [5.79, 1.78, 37.87], [4.23, 3.44, 36.57], [5.79, 1.79, 35.29], [4.24, 3.44, 34.01], [5.81, 1.78, 32.79], [5.8, 8.39, 42.98], [4.24, 0.12, 41.7], [5.8, 8.4, 40.46], [4.23, 0.12, 39.15], [5.79, 8.4, 37.87], [4.23, 0.11, 36.58], [5.79, 8.38, 35.22], [4.23, 0.13, 34.04], [5.73, 8.39, 32.63], [5.8, 5.08, 42.98], [4.24, 6.74, 41.7], [5.8, 5.08, 40.46], [4.23, 6.74, 39.15], [5.79, 5.09, 37.87], [4.23, 6.74, 36.56], [5.8, 5.09, 35.25], [4.23, 6.73, 33.97], [5.8, 5.07, 32.68]], "largest_force_eV_per_A": 0.048}, "run_times": ["structure search with the learned potential PET-MAD and D3 (134 atoms): 215 s on 16 vCPUs (AMD EPYC).", "r²SCAN+rVV10 potentials and edges of a bulk crystal in our DFT code (16 atoms): 8 s on 16 vCPUs (AMD EPYC).", "HSE06 band edges of a bulk crystal in our DFT code (16 atoms): 9 s on 16 vCPUs (AMD EPYC).", "r²SCAN+rVV10 relaxation of a slab in our DFT code, 3 runs (54 to 134 atoms): 68 to 840 s each on 16 vCPUs (Intel Xeon).", "r²SCAN+rVV10 single point of a slab in our DFT code, 3 runs (54 to 134 atoms): 24 to 906 s each on 16 vCPUs (AMD EPYC, Intel Xeon)."]}